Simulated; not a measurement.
{"formula": "CsKCuSb", "space_group": "Cmcm", "property": "orbital make-up of the electronic states", "method": {"name": "r²SCAN+rVV10, with Löwdin's projections of the states", "program": "our DFT code", "known_error": "In our tests on 61 crystals, our DFT code and VASP agreed within 0.05 eV on a centre and 1 point on a share nine times in ten, but another choice of orbitals often changes a share by 10 to 60% of itself, and typically moves a centre by 0.1 eV, or by 0.3 for an early metal's d and 0.7 for a metal's p."}, "notes": ["Our DFT code projects the states on free atoms' orbitals, made orthogonal by Löwdin's method, and our own script averages over energy, so counts and shares are approximate.", "A shell's centre is the mean energy of the middle 80% of its filled states, over all its element's atoms, and its marks are the means around their 10% and 90% points. Its count includes its share of the bonds, so a formally empty shell has one too.", "The shares of the highest filled and the lowest empty state are means over any states that are degenerate with them. Those within 0.3 eV can differ, since a flatter band nearby can outweigh that state.", "The empty d shell of Cs isn't projected on, so the other atoms' shares take in part of that weight.", "These states are calculated without spin–orbit coupling, which would split Cs 5p and Sb 5p.", "The remaining notes are on the crystal's structure and ground state.", "Without spin–orbit coupling, a narrow gap in r²SCAN+rVV10 of a compound of Sb, Te, Hg or Tl can be too wide as well as too narrow."], "caution": "Some of these results are doubtful; see the notes after them.", "values": {"filled_shells": {"Cs 5p": {"electrons_per_atom": 6.0, "centre_eV": -10.11, "lower_mark_eV": -10.5, "upper_mark_eV": -9.7}, "K 3p": {"electrons_per_atom": 6.0, "centre_eV": -15.06, "lower_mark_eV": -15.1, "upper_mark_eV": -15.0}, "Cu 3d": {"electrons_per_atom": 9.9, "centre_eV": -2.21, "lower_mark_eV": -2.9, "upper_mark_eV": -1.6}, "Sb 5s": {"electrons_per_atom": 1.7, "centre_eV": -8.65, "lower_mark_eV": -9.1, "upper_mark_eV": -6.5}, "Sb 5p": {"electrons_per_atom": 4.6, "centre_eV": -1.62, "lower_mark_eV": -3.3, "upper_mark_eV": -0.6}}, "shares_within_0.3_eV_of_the_valence_band_top_percent": {"Sb 5p": 72, "Cu 3d": 19, "the rest": 9}, "shares_within_0.3_eV_of_the_conduction_band_bottom_percent": {"Sb 5p": 6, "Cu 3d": 1, "Sb 5s": 1, "the rest": 93}, "shares_of_the_highest_filled_state_percent": {"Sb 5p": 77, "Cu 3d": 18, "the rest": 5}, "shares_of_the_lowest_empty_state_percent": {"Sb 5p": 5, "the rest": 95}}, "structure": {"cell": {"a": 6.087, "b": 14.523, "c": 6.273}, "sites": [["Cs", "4c", 0, 0.4191, 0.25], ["K", "4c", 0, 0.7624, 0.25], ["Cu", "4a", 0, 0, 0], ["Sb", "4c", 0, 0.1325, 0.25]], "relaxed_in": "r²SCAN+rVV10", "starting_structure": "a guess, made by putting other elements into a known structure and scaling its cell"}, "ground_state": {"method": "r²SCAN+rVV10", "program": "our DFT code", "energy_above_hull_meV_per_atom": 34, "magnetic_order": "none"}, "notes_on_the_results": {"notes": ["Energies are from the valence-band top, and states are counted down to −12 eV, or −17 for Cs 5p, K 3p, Sb 5s and Sb 5p. A shell may have gaps between its marks, so its centre is a mean and needn't be a level. Weight in a distant band can pull a mark far out, and the centre too.", "The highest energy at which Cs 5p holds most of the states is −9.78 eV, and the next band begins 0.60 eV above that. The highest energy at which K 3p holds most of the states is −14.98 eV, and the next band begins 4.40 eV above that.", "The rest of the states lies in shells that aren't named, such as most elements' outer s, or in no orbital, as between the atoms. At the conduction-band bottom it is so large that the named shells are a poor description. Most metals' empty p shells aren't projected on, so their neighbours' counts and shares take in part of that weight.", "The remaining notes are on the crystal's structure and ground state.", "The crystal's relaxation began in space group P2_1/m with 8 atoms in the primitive cell, and ended within 0.03 Å of the higher symmetry of space group Cmcm."]}, "run_times": {"this_property": ["Our DFT code, r²SCAN+rVV10 single point with density of states (8 atoms, 100 k-points, 720-point k-mesh for the density of states): 38 s on 16 vCPUs (Intel Xeon)."]}}